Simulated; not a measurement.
{"formula": "SrAlSb", "space_group": "Pnma", "property": "plasma frequency and Fermi velocity", "method": {"name": "r²SCAN+rVV10", "program": "The DFT code and BoltzTraP2 26.3.1", "known_error": "In our tests on 28 metals, its plasma frequencies missed the measured ones by 13% in the median and were mostly too high, most of all in the magnets Fe and FeSn, at 1.7 and 2.6 times the measured."}, "notes": ["BoltzTraP2 interpolated the bands from 12933 irreducible k-points. The sums over the Fermi surface are at 300 K, without spin–orbit coupling. The plasma frequency is Drude's, unscreened. All electrons are taken to have one mean free path λ, which isn't calculated. Correlations that make electrons heavier are left out."], "caution": "Some of these results are doubtful; see the notes after them.", "values": {"plasma_frequency_eV": 0.78, "rms_fermi_velocity_1e5_m_per_s": 3.16, "resistivity_times_mean_free_path_1e-16_ohm_m2": 275, "lowest_plasma_frequency_eV": 0.6, "highest_plasma_frequency_eV": 1.02, "resistivity_times_mean_free_path_along_best_axis_1e-16_ohm_m2": 165, "resistivity_times_mean_free_path_along_worst_axis_1e-16_ohm_m2": 444}, "structure": {"cell": {"a": 8.011, "b": 4.878, "c": 9.304}, "sites": [["Sr", "4c", 0.1217, 0.25, 0.172], ["Al", "4c", 0.4937, 0.25, 0.9341], ["Sb", "4c", 0.1646, 0.25, 0.8238]], "relaxed_in": "r²SCAN+rVV10", "starting_structure": "a guess, made by putting other elements into a known structure and scaling its cell"}, "ground_state": {"method": "r²SCAN+rVV10", "program": "dft", "energy_above_hull_meV_per_atom": 99, "magnetic_order": "none"}, "notes_on_the_results": {"notes": ["The plasma frequency is 1.02 eV along b, 0.66 along c and 0.60 along a, with a root mean square of 0.78. On their own k-mesh, these sums have 0.071 states per eV and atom at the Fermi level.", "The resistivity times λ is 165 × 10⁻¹⁶ Ω m² along b, 386 along c and 444 along a, with a harmonic mean of 275.", "In this method it has few carriers, whose number rests on a slight overlap of the bands, so these figures are only rough.", "The remaining notes are on the crystal's structure and ground state.", "The ground state's bands, in r²SCAN+rVV10, touch or overlap only slightly, and that functional can close a real gap."]}, "run_times": {"this_property": ["r²SCAN+rVV10 single point with band energies, 21 runs (12 atoms, 144 k-points): from 11 s (bands at 52 k-points) to 62 s (bands at 1,848 k-points) on 16 vCPUs (AMD EPYC), summing to 13 min.", "BoltzTraP2, band interpolation and Boltzmann transport, 5 runs (12 atoms, 5 bands): from 2 s (52 irreducible k-points) to 13 s (1,736 irreducible k-points) on 4 vCPUs (Intel Xeon), summing to 25 s.", "BoltzTraP2, band interpolation and Boltzmann transport, 2 runs (12 atoms, 5 bands): 75 s (4,680 irreducible k-points) and 12 min (12,933 irreducible k-points) on 32 vCPUs (AMD EPYC).", "Together these used 11 vCPU-hours."]}}